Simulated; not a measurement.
{"formula": "Fr2LiDyI6", "space_group": "Fm-3m", "property": "effective masses", "method": {"name": "r²SCAN+rVV10 without spin–orbit coupling or phonons, as the bare bands' conductivity masses, averaged over each edge's carriers at 300 K", "program": "Our DFT code and BoltzTraP2 26.3.1", "known_error": "We have no test with 4f electrons in the core, and in our tests against HSE06 with spin–orbit coupling, r²SCAN's mean masses were 8% off for the electrons of 12 semiconductors and 13% off for the holes of nine, which were mostly too light."}, "notes": ["The distance to the next band is the least at one k-point, among the states within 0.1 eV of the edge.", "Spin–orbit coupling on its heavy atoms can change the masses markedly.", "Real 4f levels, which are left out, can lie within the gap, and then take the place of a band edge.", "Spin–orbit coupling splits a degenerate valence top, and in our tests on nine cubic crystals made the holes' density-of-states mass 1.8 times lighter.", "The remaining notes are on the crystal's structure and ground state.", "Nearly all the compounds of Fr from which the hull is built are copies of like elements' compounds, so a missing competing phase is likelier than usual.", "Dy is calculated as trivalent, with its 4f electrons held in the core, so their moment and levels are left out. Its PAW file is pslibrary's, regenerated with an added f projector that was set by agreement with VASP.", "The gap in r²SCAN+rVV10 is usually too narrow, but the 4f levels that are left out, above all Pr's and Tb's, can really lie inside a wide gap, and make the real one narrower still.", "With spin–orbit coupling a gap in r²SCAN+rVV10 is usually too narrow, so it needn't be nearer the real one than the gap without.", "The ground state's values with spin–orbit coupling are our DFT code's without it, plus the changes that VASP finds in r²SCAN, since our DFT code can't add it with our PAW files that hold 4f electrons in the core."], "caution": "The crystal's structure or ground state is in some doubt; see the notes after the results.", "values": {"electron_mass_mₑ": 1.1, "electron_density_of_states_mass_mₑ": 3.5, "effective_density_of_conduction_states_at_300_K_per_cm3": 1.6e+20, "conduction_bottom_at": "Γ", "distance_to_the_next_conduction_band_eV": 0.0, "hole_mass_mₑ": 1.2, "hole_density_of_states_mass_mₑ": 4.9, "effective_density_of_valence_states_at_300_K_per_cm3": 2.7e+20, "valence_top_at": "Γ", "distance_to_the_next_valence_band_eV": 0.0}, "structure": {"cell": {"a": 11.89}, "sites": [["Fr", "8c", 0.25, 0.25, 0.25], ["Li", "4a", 0, 0, 0], ["Dy", "4b", 0.5, 0.5, 0.5], ["I", "24e", 0.2481, 0, 0]], "relaxed_in": "r²SCAN+rVV10", "starting_structure": "a guess, made by putting other elements into another crystal's structure, with its cell estimated from like compounds, by learned potentials and a fit to DFT's volumes"}, "ground_state": {"method": "r²SCAN+rVV10", "program": "our DFT code", "energy_above_hull_meV_per_atom": 0, "magnetic_order_without_4f_moments": "none"}, "notes_on_the_results": {"notes": ["Three bands meet at the conduction bottom, to within 5 meV.", "Three bands meet at the valence top, to within 5 meV.", "The remaining notes are on the crystal's structure and ground state.", "The ground state's band edges weren't searched for again with spin–orbit coupling, so its gap with that may be too wide."]}, "run_times": {"this_property": ["Our DFT code, r²SCAN+rVV10 single point with band energies (10 atoms, 3×3×3 k-mesh, bands at 10 k-points): 50 s on 4 vCPUs (Intel Xeon).", "Our DFT code, r²SCAN+rVV10 single point with band energies, 5 runs (10 atoms, 3×3×3 k-mesh): from 14 s (bands at 49 k-points) to 65 s (bands at 320 k-points) on 16 vCPUs, summing to 3.0 min.", "BoltzTraP2, band interpolation and Boltzmann transport (10 atoms, 9 bands, 266 irreducible k-points): 8 s on 4 vCPUs (AMD EPYC).", "Together these used 51 vCPU-minutes."]}}